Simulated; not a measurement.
{"formula": "MgMnSe2", "space_group": "Pna2_1", "property": "effective masses", "method": {"name": "r²SCAN+rVV10 without spin–orbit coupling or phonons, as the bare bands' conductivity masses, averaged over each edge's carriers at 300 K", "program": "The DFT code and BoltzTraP2 26.3.1", "known_error": "We have no test on magnets, whose masses depend strongly on the functional."}, "notes": ["A carrier's mass is the harmonic mean over directions.", "The distance to the next band is the least at one k-point, among the states within 0.1 eV of the edge.", "The moments are held in their order, which a real crystal may have lost at 300 K. Another order, even of nearly the same energy, can halve or double a heavy mass.", "Coordinates of k are in the reciprocal axes of the conventional cell.", "The remaining notes are on the crystal's structure and ground state.", "Without a U, the gap in r²SCAN+rVV10 of a compound with moments on an open d shell can be several times too narrow.", "r²SCAN+rVV10 can choose the wrong magnetic order, or give one to a crystal that really has none."], "caution": "Some of these results are doubtful; see the notes after them.", "values": {"electron_mass_mₑ": 0.49, "electron_masses_by_direction_mₑ": {"along b": 0.39, "along c": 0.55, "along a": 0.59}, "electron_density_of_states_mass_mₑ": 0.44, "effective_density_of_conduction_states_at_300_K_per_cm3": 7.3e+18, "conduction_bottom_at": "Γ", "distance_to_the_next_conduction_band_of_its_spin_eV": 0.1, "hole_mass_mₑ": 1.7, "hole_masses_by_direction_mₑ": {"along b": 0.68, "along c": 4.6, "along a": 23}, "hole_density_of_states_mass_mₑ": 2.8, "effective_density_of_valence_states_at_300_K_per_cm3": 1.2e+20, "valence_top_at": "zone-boundary point k = (0.5, 0, 0)", "distance_to_the_next_valence_band_of_its_spin_eV": 0.0}, "structure": {"cell": {"a": 7.206, "b": 8.333, "c": 6.767}, "sites": [["Mg", "4a", 0.0847, 0.1244, 0], ["Mn", "4a", 0.082, 0.6255, -0.001], ["Se", "4a", 0.0801, 0.6227, 0.6258], ["Se", "4a", 0.0864, 0.1274, 0.6199]], "relaxed_in": "r²SCAN+rVV10", "starting_structure": "a guess, made by putting other elements into another crystal's structure, and relaxing or resizing it with learned potentials"}, "ground_state": {"method": "r²SCAN+rVV10", "program": "dft", "energy_above_hull_meV_per_atom": 28, "magnetic_order": "antiferromagnetic"}, "notes_on_the_results": {"notes": ["HSE06 puts the valence top at Γ, so the holes' masses may differ from these."]}, "run_times": {"this_property": ["r²SCAN+rVV10 single point with band energies, 6 runs (16 atoms, 96 k-points, spin-polarised): from 17 s (bands at 7 k-points) to 3.5 min (bands at 320 k-points) on 16 vCPUs, summing to 9.1 min.", "BoltzTraP2, band interpolation and Boltzmann transport (16 atoms, 28 bands, 536 irreducible k-points): 66 s on 4 vCPUs (AMD EPYC).", "Together these used 2.5 vCPU-hours."]}}